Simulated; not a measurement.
{"formula": "Rb2PbHfS4", "space_group": "C2/c", "property": "Bader charges", "method": {"name": "r²SCAN+rVV10, with Bader's analysis of the density", "program": "our DFT code", "known_error": "In our tests on over 100 crystals, our DFT code's and VASP's mean charges of an element differed by 0.01 e in the median, and by about 0.3 e at most, in perchlorates, where our DFT code's match a calculation with all the electrons."}, "notes": ["A Bader charge is not an oxidation state: in a salt it's usually smaller, and in an alloy it also counts how the atoms share the space.", "Our own script averages the atoms' charges, and gives any maximum of the density on a bond between two like atoms of a non-metal or metalloid to those atoms.", "The values leave out spin–orbit coupling.", "The remaining notes are on the crystal's structure and ground state.", "The gap in r²SCAN+rVV10 is typically 20 to 30% too narrow, by our tests."], "structure": {"cell": {"a": 15.763, "b": 8.295, "c": 6.852, "beta": 108.71}, "sites": [["Rb", "8f", 0.245, 0.1165, 0.2141], ["Pb", "4e", 0, 0.8749, 0.25], ["Hf", "4e", 0, 0.3743, 0.25], ["S", "8f", 0.0925, 0.3969, 0.9999], ["S", "8f", 0.1028, 0.1637, 0.4614]], "relaxed_in": "r²SCAN+rVV10", "starting_structure": "a guess, made by putting other elements into another crystal's structure, and relaxing or resizing it with learned potentials"}, "values": {"mean_charges_e": {"Rb": 0.8, "Pb": 1.06, "Hf": 2.26, "S": -1.23}, "mean_basin_volumes_Å3": {"Rb": 26.7, "Pb": 24.6, "Hf": 12.7, "S": 30.4}}, "ground_state": {"method": "r²SCAN+rVV10", "program": "our DFT code", "energy_above_hull_meV_per_atom": 0, "magnetic_order": "none"}, "run_times": {"this_property": ["Our DFT code, r²SCAN+rVV10 single point with Bader charges (16 atoms, 120 k-points): 30 s on 16 vCPUs (Intel Xeon)."]}}